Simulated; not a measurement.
{"subject": "Diffusion of C as an interstitial along the Σ5 (210)[001] symmetric tilt boundary of NiSi2 (fluorite)", "series": ["Interstitials diffusing along the Σ5 (210)[001] symmetric tilt boundary of NiSi2 (fluorite), in which the moving element changes", "Diffusion of C as an interstitial along grain boundaries of NiSi2 (fluorite), in which the boundary changes"], "method": "Plane-wave PAW r²SCAN in our DFT code, at a cutoff of 480 eV, with no spin–orbit coupling, zero-point energy, tunnelling or entropy. The periodic cell has 252 sites and one defect, 10.8 Å from its images. Its size is fixed, as are the atoms at its second boundary, 12.9 Å away. The perfect crystal's cell has 96 sites, and meshes that are about as dense. A learned potential proposed the defect's forms and the hops between them, some of several atoms at once, within about 4.5 Å of the boundary. An optimiser of ours then relaxed on r²SCAN's forces the forms that might be lowest, and the forms and saddles of the lowest routes, aiming at 0.03 eV/Å, on 3 k-points and with a Gaussian smearing of 0.25 eV. Those runs had no spin. Hops in which atoms pass from site to site in a ring round the cell, or that take an antisite about half its width from the rest of the defect, were left out. Each relaxed hop was traced from end to end, in steps that move no atom by more than about 1 Å, so a short one may have no points but its ends and its top. No frequencies were calculated. Each energy is a single point on 19 k-points, with a search for lower electronic states, extrapolated from a smearing of 0.15 eV. There the program solves a few k-points and interpolates to the rest, and the search's trials take a coarser mesh. The other methods are such single points on r²SCAN's deciding structures, on 19 k-points, scaled to their own volume of NiSi2: PBEsol (390 eV, lengths × 1.0007) and RPBE (390 eV, lengths × 1.0174). Lengths, charges and moments are r²SCAN's. A route is a chain of hops that carries C on without end, at least partly along the named direction, and its migration barrier is its highest point over that defect's lowest form. Each migration barrier counts from the lowest state in its own cell, so where the boundary binds the mover it can have a higher one than the crystal and still carry more.", "known_errors": "In random cases without a gap, a second search, twice as hard and on another potential, changed the easiest direction's value by 0.03 eV on average (2% of the mean value), and by over 0.1 eV in 4 of 32, and the other direction's by 0.02 eV on average (1% of the mean value), and by over 0.1 eV in 3 of 32. In tests, mostly of metals' grain boundaries, a new search in a cell of about twice the area changed the easiest direction's value by 0.15 eV on average (8% of the mean value), and by over 0.1 eV in 7 of 12, and the other direction's by 0.13 eV on average (6% of the mean value), and by over 0.1 eV in 3 of 11. One ordered boundary or interface at 0 K isn't a real one, which is more disordered and has many routes. ", "lab_check": "Too few measurements could be compared to pass or fail our migration barriers in conducting compounds. The mean error of r²SCAN was 1.56 eV for 3 loosely measured activation energies of guests in films of TiN (205% of their size, with all of ours too high). Such measurements disagree widely, and a film may have open gaps between its grains.", "clean_boundary": {"method": "r²SCAN", "crystal": "fluorite", "sigma": 5, "disorientation_deg": 36.87, "energy_J_m2": 0.953, "excess_volume_A": 0.22, "roomiest_hole_radius_A": 2.45, "roomiest_hole_radius_in_the_bulk_A": 2.33, "repeat_in_coincidence_cells": 2, "found_by": "A search of 6,243 trials on interatomic potentials, ranked by the learned PET-MAD, varied the grains' slide, the boundary's number of atoms and its repeat, at the crystal's composition. r²SCAN relaxed the lowest candidates, and this is the lowest of those that ended soundly, or the simplest that ties with it. Another form lies within 3% of its energy.", "parted_faces": "That work of separation is to the faces that its cut leaves. "}, "in_the_perfect_crystal": [{"defect": "C as an interstitial", "searched": {"PET-MAD": {"starts": 19, "forms": 1, "paths": 28}, "r²SCAN": {"forms": 1, "paths": 3, "further_tops_looked_at": 5}}, "forms": [{"form": "A", "C": {"neighbours_A": {"Si": [1.78, 1.85, 1.86], "Ni": [1.91]}, "next_atom_beyond_those_A": 2.6, "Voronoi_volume_A3": 10.0, "Bader_charge_e": -2.5}, "over_the_lowest_form_eV": {"r²SCAN": 0.0}}], "main_hops": [{"hop": 1, "between_forms": ["A", "A"], "atoms_that_move_A": [["C", 0.8]], "C_at_the_top": {"neighbours_A": {"Si": [1.82, 1.82, 2.06, 2.09], "Ni": [1.9]}, "next_atom_beyond_those_A": 2.88, "Voronoi_volume_A3": 9.7, "Bader_charge_e": -2.49}, "top_over_its_two_ends_eV": {"r²SCAN": [0.15, 0.15]}, "top_over_the_lowest_form_eV": {"r²SCAN": 0.15}}, {"hop": 2, "between_forms": ["A", "A"], "atoms_that_move_A": [["C", 1.4]], "C_at_the_top": {"neighbours_A": {"Si": [1.76, 1.76], "Ni": [1.83]}, "next_atom_beyond_those_A": 2.72, "Voronoi_volume_A3": 11.3, "Bader_charge_e": -2.02}, "top_over_its_two_ends_eV": {"r²SCAN": [0.52, 0.52]}, "top_over_the_lowest_form_eV": {"r²SCAN": 0.52}}, {"hop": 3, "between_forms": ["A", "A"], "atoms_that_move_A": [["C", 1.23], ["Si", 0.88]], "C_at_the_top": {"neighbours_A": {"Si": [1.76, 1.76], "Ni": [2.1, 2.14]}, "next_atom_beyond_those_A": 2.62, "Voronoi_volume_A3": 10.1, "Bader_charge_e": -2.24}, "top_over_its_two_ends_eV": {"r²SCAN": [0.57, 0.57]}, "top_over_the_lowest_form_eV": {"r²SCAN": 0.57}}], "lowest_route_in_any_direction": {"hops_in_a_repeat": 4, "repeat_A": 3.8, "highest_hop": 3, "migration_barrier_eV": {"r²SCAN": 0.57, "PBEsol": 0.5, "RPBE": 0.45}}}], "at_the_boundary": [{"defect": "C as an interstitial", "searched": {"PET-MAD": {"starts": 201, "forms": 141, "paths": 699}, "r²SCAN": {"forms": 17, "paths": 19, "further_tops_looked_at": 18}}, "forms": [{"form": "A", "C": {"height_A": 1.19, "neighbours_A": {"Si": [1.83, 1.84, 1.86], "Ni": [1.99]}, "next_atom_beyond_those_A": 2.96, "Voronoi_volume_A3": 11.0, "Bader_charge_e": -2.46}, "over_the_lowest_form_eV": {"r²SCAN": 0.0}}, {"form": "B", "C": {"height_A": 0.31, "neighbours_A": {"Si": [1.8, 1.86, 1.87], "Ni": [2.03]}, "next_atom_beyond_those_A": 2.92, "Voronoi_volume_A3": 11.1, "Bader_charge_e": -2.42}, "atoms_between_sites": ["C", "Si", "Si", "Si"], "host_atoms_well_off_their_sites": 3, "over_the_lowest_form_eV": {"r²SCAN": 1.39}}, {"form": "C", "C": {"height_A": 0.92, "neighbours_A": {"Si": [1.85, 1.88, 1.93], "Ni": [2.01]}, "next_atom_beyond_those_A": 2.68, "Voronoi_volume_A3": 10.8, "Bader_charge_e": -2.28}, "over_the_lowest_form_eV": {"r²SCAN": 1.56}}, {"form": "D", "C": {"height_A": 0.82, "neighbours_A": {"Si": [1.93, 1.93, 1.97, 2.0], "Ni": [1.96]}, "next_atom_beyond_those_A": 3.15, "Voronoi_volume_A3": 10.1, "Bader_charge_e": -2.6}, "atoms_between_sites": ["C", "Si", "Si"], "host_atoms_well_off_their_sites": 2, "over_the_lowest_form_eV": {"r²SCAN": 1.82}}, {"form": "E", "C": {"height_A": 0.35, "neighbours_A": {"Si": [1.87, 1.91, 1.92, 1.97]}, "next_atom_beyond_those_A": 2.85, "Voronoi_volume_A3": 11.1, "Bader_charge_e": -2.63}, "atoms_between_sites": ["C", "Si", "Si"], "host_atoms_well_off_their_sites": 2, "over_the_lowest_form_eV": {"r²SCAN": 1.85}}, {"form": "F", "C": {"height_A": 0.16, "neighbours_A": {"Si": [1.83, 1.83, 1.89], "Ni": [1.99]}, "next_atom_beyond_those_A": 2.56, "Voronoi_volume_A3": 10.6, "Bader_charge_e": -2.39}, "atoms_between_sites": ["C", "Si"], "host_atoms_well_off_their_sites": 1, "over_the_lowest_form_eV": {"r²SCAN": 2.0}}, {"form": "G", "C": {"height_A": 0.48, "neighbours_A": {"Si": [1.85, 1.87, 1.88], "Ni": [1.93]}, "next_atom_beyond_those_A": 2.65, "Voronoi_volume_A3": 10.7, "Bader_charge_e": -2.35}, "over_the_lowest_form_eV": {"r²SCAN": 2.05}}], "main_hops": [{"hop": 1, "between_forms": ["B", "D"], "atoms_that_move_A": [["C", 1.28], ["Ni", 0.86]], "C_at_the_top": {"height_A": 0.12, "neighbours_A": {"Si": [1.83, 1.85, 2.14], "Ni": [1.94]}, "next_atom_beyond_those_A": 2.57, "Voronoi_volume_A3": 11.4, "Bader_charge_e": -2.18}, "top_over_its_two_ends_eV": {"r²SCAN": [0.72, 0.29]}, "top_over_the_lowest_form_eV": {"r²SCAN": 2.11}}, {"hop": 2, "between_forms": ["F", "G"], "atoms_that_move_A": [["C", 0.94], ["Ni", 0.9]], "C_at_the_top": {"height_A": 0.18, "neighbours_A": {"Si": [1.89, 1.93, 1.98, 1.99], "Ni": [1.99]}, "next_atom_beyond_those_A": 2.96, "Voronoi_volume_A3": 10.4, "Bader_charge_e": -2.59}, "top_over_its_two_ends_eV": {"r²SCAN": [0.15, 0.1]}, "top_over_the_lowest_form_eV": {"r²SCAN": 2.15}}, {"hop": 3, "between_forms": ["G", "C"], "atoms_that_move_A": [["C", 1.16]], "C_at_the_top": {"height_A": 0.59, "neighbours_A": {"Si": [1.85, 1.9, 2.0], "Ni": [1.95]}, "next_atom_beyond_those_A": 2.49, "Voronoi_volume_A3": 10.6, "Bader_charge_e": -2.27}, "top_over_its_two_ends_eV": {"r²SCAN": [0.18, 0.67]}, "top_over_the_lowest_form_eV": {"r²SCAN": 2.23}}, {"hop": 4, "between_forms": ["E", "F"], "atoms_that_move_A": [["Si", 1.45], ["C", 0.9]], "C_at_the_top": {"height_A": 0.22, "neighbours_A": {"Si": [1.8, 1.82, 1.88], "Ni": [2.05]}, "next_atom_beyond_those_A": 2.77, "Voronoi_volume_A3": 10.6, "Bader_charge_e": -2.47}, "top_over_its_two_ends_eV": {"r²SCAN": [0.48, 0.33]}, "top_over_the_lowest_form_eV": {"r²SCAN": 2.32}}], "lowest_route_along_[001]": {"hops_in_a_repeat": 12, "repeat_A": {"[001]": 2.69, "[1-20]": 6.02}, "highest_hop": 4, "migration_barrier_eV": {"r²SCAN": 2.32, "PBEsol": 2.0, "RPBE": 1.9}}, "lowest_route_along_[1-20]": {"hops_in_a_repeat": 12, "repeat_A": {"[001]": 2.69, "[1-20]": 6.02}, "highest_hop": 4, "migration_barrier_eV": {"r²SCAN": 2.32, "PBEsol": 2.0, "RPBE": 1.9}}}], "result": {"in the perfect crystal": {"migration_barrier_eV": {"r²SCAN": 0.57, "PBEsol": 0.5, "RPBE": 0.45}}, "along [001]": {"migration_barrier_eV": {"r²SCAN": 2.32, "PBEsol": 2.0, "RPBE": 1.9}}, "along [1-20]": {"migration_barrier_eV": {"r²SCAN": 2.32, "PBEsol": 2.0, "RPBE": 1.9}}, "segregation_energy_eV_negative_if_bound": {"r²SCAN": -2.89, "PBEsol": -2.58, "RPBE": -2.45}, "easiest_top_over_the_lowest_state_in_the_perfect_crystal_eV": {"r²SCAN": -0.57, "PBEsol": -0.58, "RPBE": -0.55}, "easiest_direction_less_the_perfect_crystal_eV": {"r²SCAN": 1.76, "PBEsol": 1.51, "RPBE": 1.45}, "agreement": "The methods agree on the sign. In r²SCAN, PBEsol and RPBE the migration barrier is higher along the boundary. They span 0.31 eV, or 18% of the largest.", "with_the_segregation_energy_counted": {"about": "That difference plus the segregation energy is the change in the activation energy of the flux that this defect carries, while it's dilute and in equilibrium with the perfect crystal. A strongly bound one soon fills its sites, and then gains less. Another defect may carry more.", "easiest_direction_less_the_perfect_crystal_eV": {"r²SCAN": -1.13, "PBEsol": -1.08, "RPBE": -1.0}, "agreement": "The methods agree on the sign. In r²SCAN, PBEsol and RPBE that flux has a lower activation energy along the boundary. They span 0.13 eV, or 12% of the largest."}, "second_code": "On the same structures and the relaxations' k-points, r²SCAN gives the easiest route a migration barrier of 2.36 eV in our DFT code and 2.37 eV in VASP, 1% apart.", "log10_rates": {"about": "The common logarithm of (kT/h) exp(−E/kT), per second, with that migration barrier as E. The prefactor is assumed, and entropies and correlation are left out, so it may be off by a few powers of ten. It's for a defect that is already there.", "at_100_C": {"easiest direction": {"r²SCAN": -18.4, "PBEsol": -14.1, "RPBE": -12.8, "spread": 5.6}, "perfect crystal": {"r²SCAN": 5.2, "PBEsol": 6.1, "RPBE": 6.8, "spread": 1.6}}, "at_400_C": {"easiest direction": {"r²SCAN": -4.2, "PBEsol": -1.8, "RPBE": -1.1, "spread": 3.1}, "perfect crystal": {"r²SCAN": 8.9, "PBEsol": 9.4, "RPBE": 9.8, "spread": 0.9}}}}, "structures": {"of": "C as an interstitial, at the boundary, relaxed in r²SCAN", "cell_A": [[10.7722, 0.0, 0.0], [5.3861, 12.0437, 0.0], [0.0, 0.0, 25.7388]], "boundary_at_z_A": 12.87, "symbols": "Ni Si Si Si Si Ni Si Si Si Ni Ni Ni Si Si Si Si Ni Ni Si Si Si Ni Si Si Si Si Ni Si Si Si Ni Ni Ni Si Si Si Si Ni Ni Si Si Si Si Si Si Si Ni Ni Si Si Si Si Ni Ni Si Si Si Si Ni Ni Si Si Si Si Ni Ni Si Si Si Si Ni Ni Si Si Si Si Ni Ni Si Si Si Si Ni Ni Si Si Si Si Ni Ni Si Si Si Ni Si Si Si Si Ni Si Si Si Ni Ni Ni Si Si Si Si Ni Ni Si Si Si Si Ni Ni Si Si Si Si Ni Ni Si Si Si Si Ni Ni Si Si Si Si Ni Ni Si Si Si Si Ni Ni Si Si Si Si Ni Ni Si Si Si Si Ni Ni Si Si Si Si Ni Ni Si Si Si Si Ni Ni Si Si Si Si Ni Ni Si Si Si Si Ni Ni Si Si Si Si Ni Ni Si Si Si Si Ni Ni Si Si Si Si Ni Ni Si Si Si Ni Si Si Si Si Ni Si Si Si Ni Ni Ni Si Si Si Si Ni Ni Si Si Si Si Ni Ni Si Si Si Si Ni Ni Si Si Si Si Ni Ni Si Si Si Si Ni Ni Si Si Si Si Ni Ni Si Si Si Si Ni Ni C", "lowest_form_A": [[2.7, 5.97, 0.09], [1.38, 4.05, 0.1], [4.01, 4.06, 0.12], [-1.51, 4.12, 0.16], [4.1, 9.95, 0.28], [7.93, 6.08, 0.41], [1.2, 1.73, 1.26], [6.46, 7.84, 1.29], [1.62, 7.74, 1.3], [4.0, 7.81, 1.36], [-0.06, 3.63, 1.92], [2.58, 9.78, 1.99], [3.99, 5.5, 23.76], [6.82, 5.53, 23.78], [1.36, 5.6, 23.8], [-1.44, 5.64, 23.81], [2.78, 9.78, 24.13], [-0.1, 3.77, 24.14], [6.92, 7.82, 24.72], [3.88, 7.79, 24.83], [2.76, 2.06, 25.24], [10.78, 11.99, 0.09], [9.46, 10.07, 0.1], [12.09, 10.08, 0.12], [6.57, 10.14, 0.16], [12.18, 15.97, 0.28], [16.01, 12.1, 0.41], [9.27, 7.75, 1.26], [14.54, 13.86, 1.29], [9.7, 13.76, 1.3], [12.08, 13.83, 1.36], [8.02, 9.65, 1.92], [10.65, 15.8, 1.99], [12.07, 11.52, 23.76], [14.9, 11.56, 23.78], [9.44, 11.62, 23.8], [6.64, 11.66, 23.81], [10.86, 15.8, 24.13], [7.97, 9.79, 24.14], [15.0, 13.84, 24.72], [11.96, 13.81, 24.83], [10.84, 8.08, 25.24], [3.98, 5.64, 2.28], [1.37, 5.44, 2.29], [-1.4, 5.47, 2.36], [6.72, 5.47, 2.42], [0.02, 7.22, 3.01], [5.45, 7.23, 3.21], [4.02, 9.01, 3.6], [1.34, 3.0, 3.64], [4.01, 3.01, 3.69], [-1.32, 3.0, 3.73], [2.66, 4.85, 4.13], [5.4, 10.85, 4.2], [1.34, 6.62, 4.82], [-1.31, 6.6, 4.82], [4.02, 6.59, 4.86], [6.77, 6.59, 4.88], [2.68, 8.39, 5.49], [0.05, 2.35, 5.49], [4.03, 4.19, 5.96], [4.04, 10.2, 6.0], [1.37, 4.2, 5.97], [-1.32, 4.18, 6.0], [0.03, 5.97, 6.62], [5.37, 5.95, 6.65], [6.73, 7.76, 7.16], [1.36, 1.72, 7.26], [4.04, 7.75, 7.28], [1.36, 7.77, 7.29], [5.41, 9.57, 7.76], [2.71, 3.54, 7.72], [-1.3, 5.33, 8.4], [1.39, 5.33, 8.4], [6.72, 5.29, 8.43], [4.04, 5.3, 8.46], [0.01, 1.08, 9.05], [2.7, 7.11, 9.08], [6.78, 8.91, 9.52], [1.37, 2.93, 9.53], [4.1, 8.91, 9.65], [1.35, 8.97, 9.64], [0.08, 4.72, 10.2], [5.34, 4.64, 10.2], [1.38, 6.54, 10.9], [-1.28, 6.56, 10.63], [4.03, 6.39, 10.94], [6.76, 6.35, 10.7], [2.61, 2.23, 11.26], [5.54, 8.18, 11.26], [-1.59, 4.2, 11.75], [1.56, 4.25, 11.94], [2.62, 9.95, 12.37], [2.7, 6.09, 12.96], [4.04, 7.99, 12.97], [1.36, 7.98, 13.0], [6.84, 7.97, 13.11], [1.24, 2.1, 13.13], [-2.6, 6.16, 13.63], [4.16, 10.32, 14.15], [-1.07, 4.26, 14.11], [3.77, 4.31, 14.16], [1.38, 4.25, 14.21], [5.38, 8.45, 14.85], [2.8, 2.26, 14.84], [1.41, 6.41, 15.17], [4.0, 6.61, 15.19], [6.73, 6.63, 15.36], [-1.29, 6.62, 15.42], [5.34, 4.82, 15.92], [-0.04, 4.81, 16.1], [1.37, 3.03, 16.47], [4.02, 9.08, 16.56], [1.4, 9.06, 16.6], [6.71, 9.04, 16.64], [2.73, 7.19, 17.04], [-0.02, 1.19, 17.05], [4.04, 5.42, 17.73], [6.7, 5.45, 17.72], [1.36, 5.45, 17.76], [-1.38, 5.45, 17.77], [2.7, 3.64, 18.37], [5.32, 9.68, 18.39], [1.35, 7.84, 18.87], [1.33, 1.84, 18.86], [4.02, 7.83, 18.88], [6.7, 7.87, 18.92], [5.37, 6.06, 19.52], [0.0, 6.09, 19.55], [-1.36, 4.29, 20.12], [4.0, 10.3, 20.15], [1.34, 4.28, 20.15], [4.02, 4.26, 20.16], [-0.03, 2.46, 20.62], [2.68, 8.45, 20.65], [6.71, 6.69, 21.31], [4.03, 6.67, 21.32], [-1.35, 6.73, 21.34], [1.32, 6.7, 21.37], [5.38, 10.96, 21.9], [2.68, 4.9, 21.95], [-1.38, 3.1, 22.41], [4.05, 9.08, 22.43], [1.3, 3.09, 22.51], [4.04, 3.05, 22.51], [5.38, 7.29, 23.11], [-0.04, 7.33, 23.14], [12.06, 11.66, 2.29], [9.45, 11.46, 2.31], [6.68, 11.49, 2.36], [14.8, 11.49, 2.42], [8.09, 13.24, 3.01], [13.54, 13.25, 3.22], [12.1, 15.03, 3.59], [9.43, 9.03, 3.62], [12.09, 9.04, 3.69], [6.75, 9.04, 3.71], [10.74, 10.88, 4.15], [13.49, 16.87, 4.19], [9.41, 12.64, 4.83], [6.77, 12.61, 4.83], [12.12, 12.61, 4.88], [14.84, 12.6, 4.9], [10.77, 14.4, 5.48], [8.14, 8.4, 5.43], [12.11, 10.23, 5.99], [12.13, 16.21, 5.99], [9.45, 10.22, 5.99], [6.76, 10.2, 6.0], [8.1, 11.99, 6.64], [13.47, 11.97, 6.68], [14.83, 13.76, 7.26], [9.47, 7.78, 7.17], [12.12, 13.78, 7.29], [9.46, 13.77, 7.28], [13.5, 15.6, 7.76], [10.78, 9.6, 7.77], [6.76, 11.36, 8.43], [9.42, 11.37, 8.44], [14.82, 11.32, 8.47], [12.16, 11.33, 8.5], [8.09, 7.13, 8.86], [10.79, 13.11, 9.08], [14.85, 14.95, 9.55], [9.4, 8.96, 9.55], [12.15, 14.94, 9.64], [9.39, 14.95, 9.6], [8.08, 10.75, 10.25], [13.52, 10.69, 10.26], [9.48, 12.54, 10.91], [6.65, 12.5, 10.94], [12.11, 12.42, 10.95], [14.92, 12.36, 10.96], [10.68, 8.31, 11.27], [13.58, 14.2, 11.25], [6.55, 10.18, 11.84], [9.59, 10.26, 11.98], [10.73, 16.02, 12.37], [10.78, 12.1, 12.99], [12.1, 14.03, 12.96], [9.48, 14.02, 12.99], [14.98, 13.93, 13.02], [9.42, 8.14, 13.22], [5.57, 11.9, 13.24], [12.24, 16.38, 14.18], [7.02, 10.2, 14.17], [11.87, 10.34, 14.18], [9.47, 10.26, 14.25], [13.53, 14.47, 14.77], [10.94, 8.32, 14.91], [9.48, 12.43, 15.16], [12.1, 12.66, 15.16], [14.88, 12.61, 15.21], [6.74, 12.59, 15.27], [13.45, 10.89, 15.9], [8.0, 10.84, 16.1], [9.44, 9.06, 16.48], [12.12, 15.07, 16.5], [9.43, 15.04, 16.56], [14.79, 15.07, 16.59], [10.8, 13.22, 17.0], [8.06, 7.24, 17.16], [12.13, 11.47, 17.71], [14.78, 11.48, 17.71], [9.43, 11.48, 17.75], [6.69, 11.48, 17.78], [10.78, 9.68, 18.37], [13.4, 15.7, 18.36], [9.44, 13.86, 18.86], [9.43, 7.88, 18.91], [12.09, 13.86, 18.86], [14.79, 13.88, 18.86], [13.44, 12.09, 19.51], [8.08, 12.11, 19.54], [6.72, 10.32, 20.13], [12.09, 16.32, 20.14], [9.42, 10.3, 20.16], [12.11, 10.29, 20.17], [8.05, 8.49, 20.66], [10.76, 14.47, 20.64], [14.78, 12.71, 21.3], [12.11, 12.7, 21.31], [6.73, 12.75, 21.34], [9.39, 12.73, 21.37], [13.46, 16.97, 21.9], [10.76, 10.93, 21.95], [6.7, 9.13, 22.42], [12.13, 15.1, 22.43], [9.39, 9.12, 22.52], [12.12, 9.08, 22.52], [13.46, 13.32, 23.11], [8.04, 13.36, 23.14], [8.18, 5.75, 11.68]], "top_of_the_easiest_route_A": [[2.7, 5.97, 0.09], [1.38, 4.05, 0.1], [4.01, 4.06, 0.12], [-1.51, 4.12, 0.16], [4.1, 9.95, 0.28], [7.93, 6.08, 0.41], [1.2, 1.73, 1.26], [6.46, 7.84, 1.29], [1.62, 7.74, 1.3], [4.0, 7.81, 1.36], [-0.06, 3.63, 1.92], [2.58, 9.78, 1.99], [3.99, 5.5, 23.76], [6.82, 5.53, 23.78], [1.36, 5.6, 23.8], [-1.44, 5.64, 23.81], [2.78, 9.78, 24.13], [-0.1, 3.77, 24.14], [6.92, 7.82, 24.72], [3.88, 7.79, 24.83], [2.76, 2.06, 25.24], [10.78, 11.99, 0.09], [9.46, 10.07, 0.1], [12.09, 10.08, 0.12], [6.57, 10.14, 0.16], [12.18, 15.97, 0.28], [16.01, 12.1, 0.41], [9.27, 7.75, 1.26], [14.54, 13.86, 1.29], [9.7, 13.76, 1.3], [12.08, 13.83, 1.36], [8.02, 9.65, 1.92], [10.65, 15.8, 1.99], [12.07, 11.52, 23.76], [14.9, 11.56, 23.78], [9.44, 11.62, 23.8], [6.64, 11.66, 23.81], [10.86, 15.8, 24.13], [7.97, 9.79, 24.14], [15.0, 13.84, 24.72], [11.96, 13.81, 24.83], [10.84, 8.08, 25.24], [3.98, 5.64, 2.28], [1.36, 5.44, 2.29], [-1.4, 5.47, 2.34], [6.72, 5.47, 2.41], [-0.0, 7.23, 3.0], [5.46, 7.24, 3.19], [4.02, 9.01, 3.58], [1.33, 3.0, 3.64], [4.0, 3.02, 3.67], [-1.32, 3.0, 3.72], [2.64, 4.86, 4.12], [5.4, 10.85, 4.2], [1.32, 6.63, 4.81], [-1.33, 6.6, 4.81], [4.01, 6.61, 4.82], [6.78, 6.6, 4.85], [2.67, 8.42, 5.43], [0.05, 2.35, 5.49], [4.01, 4.21, 5.95], [4.04, 10.19, 6.0], [1.35, 4.21, 5.96], [-1.33, 4.18, 5.97], [-0.0, 5.98, 6.6], [5.38, 5.97, 6.57], [6.73, 7.75, 7.21], [1.35, 1.72, 7.27], [4.03, 7.78, 7.2], [1.32, 7.81, 7.2], [5.39, 9.57, 7.77], [2.67, 3.58, 7.73], [-1.37, 5.33, 8.36], [1.31, 5.35, 8.39], [6.76, 5.32, 8.32], [4.03, 5.36, 8.34], [0.01, 1.08, 9.08], [2.65, 7.16, 8.93], [6.74, 8.9, 9.55], [1.33, 2.95, 9.55], [4.05, 8.92, 9.66], [1.32, 8.98, 9.63], [-0.09, 4.7, 10.15], [5.43, 4.7, 10.01], [1.27, 6.54, 10.71], [-1.45, 6.48, 10.86], [3.99, 6.48, 10.64], [6.82, 6.3, 10.88], [2.68, 2.33, 11.26], [5.48, 8.13, 11.28], [-1.57, 4.2, 11.85], [1.27, 4.16, 11.91], [2.62, 9.89, 12.4], [2.55, 5.92, 12.43], [4.38, 7.13, 13.08], [1.46, 7.89, 12.91], [6.93, 7.88, 13.03], [1.28, 2.04, 13.14], [-2.56, 5.9, 13.33], [4.23, 10.21, 14.09], [-1.13, 4.18, 14.2], [3.54, 4.49, 14.53], [1.31, 4.23, 14.22], [5.47, 8.33, 14.81], [2.82, 2.29, 14.85], [1.52, 6.34, 15.22], [4.1, 6.64, 15.57], [6.84, 6.52, 15.29], [-1.3, 6.54, 15.32], [5.44, 4.78, 16.03], [-0.06, 4.78, 16.13], [1.36, 3.0, 16.5], [4.05, 9.03, 16.54], [1.39, 9.0, 16.59], [6.73, 8.99, 16.62], [2.71, 7.21, 17.21], [0.0, 1.13, 17.06], [4.07, 5.4, 17.81], [6.76, 5.42, 17.79], [1.36, 5.43, 17.78], [-1.36, 5.42, 17.81], [2.71, 3.62, 18.37], [5.34, 9.65, 18.38], [1.34, 7.84, 18.94], [1.34, 1.81, 18.87], [4.04, 7.84, 18.98], [6.73, 7.83, 18.9], [5.39, 6.05, 19.56], [0.0, 6.06, 19.58], [-1.35, 4.27, 20.15], [4.02, 10.27, 20.15], [1.35, 4.25, 20.16], [4.03, 4.24, 20.18], [-0.01, 2.43, 20.64], [2.68, 8.45, 20.71], [6.73, 6.68, 21.33], [4.04, 6.67, 21.34], [-1.35, 6.72, 21.35], [1.32, 6.69, 21.39], [5.39, 10.94, 21.9], [2.68, 4.9, 21.96], [-1.37, 3.09, 22.42], [4.06, 9.08, 22.45], [1.31, 3.08, 22.52], [4.05, 3.04, 22.52], [5.38, 7.29, 23.12], [-0.04, 7.33, 23.14], [12.06, 11.66, 2.29], [9.44, 11.47, 2.3], [6.67, 11.49, 2.36], [14.8, 11.49, 2.42], [8.08, 13.24, 3.01], [13.53, 13.25, 3.22], [12.09, 15.02, 3.58], [9.42, 9.03, 3.64], [12.07, 9.06, 3.67], [6.75, 9.04, 3.72], [10.73, 10.89, 4.14], [13.48, 16.87, 4.17], [9.39, 12.63, 4.82], [6.76, 12.61, 4.83], [12.11, 12.61, 4.88], [14.84, 12.6, 4.9], [10.74, 14.41, 5.46], [8.13, 8.4, 5.48], [12.1, 10.24, 5.98], [12.11, 16.21, 5.95], [9.44, 10.24, 5.99], [6.74, 10.21, 6.01], [8.07, 11.99, 6.64], [13.47, 11.97, 6.68], [14.84, 13.75, 7.25], [9.45, 7.78, 7.24], [12.1, 13.76, 7.26], [9.43, 13.78, 7.25], [13.48, 15.57, 7.69], [10.77, 9.62, 7.76], [6.74, 11.36, 8.44], [9.4, 11.38, 8.44], [14.8, 11.33, 8.49], [12.16, 11.34, 8.51], [8.08, 7.11, 8.97], [10.77, 13.12, 9.06], [14.78, 14.92, 9.52], [9.38, 8.99, 9.53], [12.16, 14.94, 9.59], [9.42, 14.98, 9.51], [8.06, 10.76, 10.27], [13.5, 10.7, 10.28], [9.49, 12.53, 10.91], [6.67, 12.53, 10.96], [12.1, 12.45, 10.95], [14.88, 12.39, 10.98], [10.63, 8.27, 11.23], [13.54, 14.27, 11.28], [6.5, 10.16, 11.84], [9.57, 10.24, 11.98], [10.0, 15.98, 11.88], [10.76, 12.12, 12.97], [12.02, 14.19, 12.97], [9.48, 13.97, 13.04], [14.97, 13.92, 13.03], [9.43, 8.04, 13.16], [5.59, 11.95, 13.23], [12.25, 16.27, 14.19], [7.03, 10.15, 14.15], [11.85, 10.32, 14.15], [9.48, 10.19, 14.24], [13.6, 14.36, 14.82], [10.98, 8.21, 14.84], [9.49, 12.4, 15.18], [12.12, 12.6, 15.16], [14.91, 12.5, 15.2], [6.77, 12.57, 15.28], [13.47, 10.8, 15.88], [8.02, 10.8, 16.08], [9.49, 9.02, 16.45], [12.18, 15.01, 16.54], [9.48, 15.0, 16.6], [14.82, 15.01, 16.64], [10.82, 13.16, 17.02], [8.1, 7.2, 17.11], [12.16, 11.41, 17.69], [14.78, 11.44, 17.7], [9.43, 11.44, 17.75], [6.72, 11.43, 17.78], [10.78, 9.66, 18.37], [13.44, 15.65, 18.41], [9.46, 13.83, 18.86], [9.44, 7.85, 18.89], [12.1, 13.82, 18.87], [14.82, 13.83, 18.89], [13.46, 12.05, 19.51], [8.09, 12.09, 19.55], [6.73, 10.3, 20.12], [12.11, 16.29, 20.16], [9.43, 10.29, 20.15], [12.1, 10.27, 20.17], [8.06, 8.47, 20.64], [10.77, 14.45, 20.65], [14.79, 12.69, 21.3], [12.12, 12.68, 21.31], [6.75, 12.73, 21.34], [9.4, 12.71, 21.38], [13.46, 16.96, 21.92], [10.76, 10.92, 21.95], [6.71, 9.12, 22.42], [12.13, 15.09, 22.43], [9.39, 9.11, 22.52], [12.11, 9.08, 22.53], [13.46, 13.31, 23.11], [8.04, 13.35, 23.14], [4.37, 5.24, 13.09]]}, "run_times": ["search for forms and paths on the learned potential PET-MAD (253 atoms): 16,499 s on 16 vCPUs (AMD EPYC).", "r²SCAN relaxations of forms, paths and saddles in our DFT code, 44 runs (253 atoms): 95 to 4,348 s each on 16 vCPUs (AMD EPYC, AMD EPYC 9755, Intel Xeon, Intel Xeon 6975P-C, Intel Xeon Platinum 8124M, Intel Xeon Platinum 8488C).", "search for forms and paths on the learned potential PET-MAD, 15 runs (97 to 253 atoms): 3 to 4,177 s each on 8 vCPUs (AMD EPYC, Intel Xeon).", "r²SCAN single point, with a search for lower electronic states, in our DFT code, 11 runs (253 atoms): 57 to 74 s each on one H100.", "PBEsol stresses of the perfect crystal, for its lattice, in our DFT code (3 atoms): 6 s on 16 vCPUs (AMD EPYC).", "PBEsol single point, with a search for lower electronic states, in our DFT code, 3 runs (252 to 253 atoms): 32 to 40 s each on one H100.", "RPBE stresses of the perfect crystal, for its lattice, in our DFT code (3 atoms): 6 s on 16 vCPUs (AMD EPYC).", "RPBE single point, with a search for lower electronic states, in our DFT code, 3 runs (252 to 253 atoms): 32 to 34 s each on one H100.", "r²SCAN single point, with a search for lower electronic states, in our DFT code (252 atoms): 59 s on one H200.", "r²SCAN relaxations of forms, paths and saddles in our DFT code, 6 runs (97 atoms): 101 to 359 s each on 8 vCPUs (AMD EPYC, Intel Xeon).", "r²SCAN single point, with a search for lower electronic states, in our DFT code, 5 runs (96 to 97 atoms): 311 to 1,004 s each on 8 vCPUs (AMD EPYC, Intel Xeon).", "PBEsol single point, with a search for lower electronic states, in our DFT code, 4 runs (96 to 97 atoms): 169 to 234 s each on 8 vCPUs (AMD EPYC, AMD EPYC 9755, Intel Xeon).", "RPBE single point, with a search for lower electronic states, in our DFT code, 4 runs (96 to 97 atoms): 176 to 262 s each on 8 vCPUs (AMD EPYC, AMD EPYC 9755, Intel Xeon)."]}